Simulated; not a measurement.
{"series": "Whole layers on Co(0001)", "what_changes": "the metal", "about": "These values are gathered from the members' own records, and the series may have further members that aren't given here. A pair of members is compared in the methods that have both. The methods disagree on it if two put it in opposite orders, each by more than any stated margin, and it's otherwise too close to tell if one is within that margin. Signs are counted likewise. A percentage is null where the mean size is within the margin. Agreement between methods doesn't show that they're right.", "quantities": [{"quantity": "layer 1's energy per atom over the bulk metal, in eV", "methods_and_checks": ["Slab DFT in our DFT code, on pseudomorphic layers in the face's smallest cell, whose stacking r²SCAN+rVV10 chose and each method relaxed (VASP's values are single points). A negative first layer wets. This method missed our own mark against measurements. In r²SCAN+rVV10 the first layer's sign gave the observed growth in 29 of 35 pairs, and wrongly said 'wets' in 1 and 'does not wet' in 5, while guessing that metals alone are wetted gets 29. Most of the latter misses are cobalt's. Real growth needn't be in equilibrium, and no nitride or carbide was among those pairs. On twelve of their own faces, metals' layers, which should be zero, were within 0.04 eV of it (about 1% of their cohesive energies). The smallest cell can hold a layer that isn't stable. "], "members": [{"member": "Cu", "r²SCAN+rVV10": -0.08, "PBEsol": -0.14, "rev-vdW-DF2": -0.14, "RPBE": -0.11}, {"member": "Fe", "note": "Its own record lists doubts.", "r²SCAN+rVV10": 0.17, "PBEsol": 0.21, "rev-vdW-DF2": 0.2, "RPBE": 0.2}, {"member": "Ir", "r²SCAN+rVV10": 0.43, "PBEsol": 0.46, "rev-vdW-DF2": 0.43, "RPBE": 0.27}, {"member": "Ni", "note": "Its own record lists doubts.", "r²SCAN+rVV10": -0.14, "PBEsol": -0.12, "rev-vdW-DF2": -0.12, "RPBE": -0.11}, {"member": "Ru", "note": "Its own record lists doubts.", "r²SCAN+rVV10": 0.72, "PBEsol": 0.62, "rev-vdW-DF2": 0.63, "RPBE": 0.57}, {"member": "V", "note": "Its own record lists doubts.", "r²SCAN+rVV10": 0.51, "PBEsol": 0.34, "rev-vdW-DF2": 0.36, "RPBE": 0.45}], "agreement": {"margin": 0.04, "PBEsol against r²SCAN+rVV10": {"on_each_member's_sign": {"agree": 6, "disagree": 0}, "on_each_pair's_order": {"agree": 13, "disagree": 1, "too_close_to_tell": 1}, "mean_difference": -0.04, "mean_absolute_difference_as_percent_of_the_mean_size": 20.5, "mean_absolute_difference_in_changes_between_members_as_percent_of_their_mean_size": 24.0}, "rev-vdW-DF2 against r²SCAN+rVV10": {"on_each_member's_sign": {"agree": 6, "disagree": 0}, "on_each_pair's_order": {"agree": 13, "disagree": 1, "too_close_to_tell": 1}, "mean_difference": -0.0417, "mean_absolute_difference_as_percent_of_the_mean_size": 17.1, "mean_absolute_difference_in_changes_between_members_as_percent_of_their_mean_size": 20.4}, "RPBE against r²SCAN+rVV10": {"on_each_member's_sign": {"agree": 6, "disagree": 0}, "on_each_pair's_order": {"agree": 14, "disagree": 0, "too_close_to_tell": 1}, "mean_difference": -0.0567, "mean_absolute_difference_as_percent_of_the_mean_size": 22.4, "mean_absolute_difference_in_changes_between_members_as_percent_of_their_mean_size": 24.0}}}, {"quantity": "layer 2's energy per atom over the bulk metal, in eV", "methods_and_checks": ["Slab DFT in our DFT code, on pseudomorphic layers in the face's smallest cell, whose stacking r²SCAN+rVV10 chose and each method relaxed (VASP's values are single points). A negative first layer wets. This method missed our own mark against measurements. In r²SCAN+rVV10 the first layer's sign gave the observed growth in 29 of 35 pairs, and wrongly said 'wets' in 1 and 'does not wet' in 5, while guessing that metals alone are wetted gets 29. Most of the latter misses are cobalt's. Real growth needn't be in equilibrium, and no nitride or carbide was among those pairs. On twelve of their own faces, metals' layers, which should be zero, were within 0.04 eV of it (about 1% of their cohesive energies). The smallest cell can hold a layer that isn't stable. "], "members": [{"member": "Cu", "r²SCAN+rVV10": -0.02, "PBEsol": -0.01, "rev-vdW-DF2": 0.0, "RPBE": 0.0}, {"member": "Fe", "note": "Its own record lists doubts.", "r²SCAN+rVV10": 0.09, "PBEsol": 0.15, "rev-vdW-DF2": 0.12, "RPBE": 0.07}, {"member": "Ir", "r²SCAN+rVV10": 1.1, "PBEsol": 1.03, "rev-vdW-DF2": 0.97, "RPBE": 0.81}, {"member": "Ni", "note": "Its own record lists doubts.", "r²SCAN+rVV10": 0.07, "PBEsol": 0.02, "rev-vdW-DF2": 0.02, "RPBE": 0.02}, {"member": "Ru", "note": "Its own record lists doubts.", "r²SCAN+rVV10": 0.66, "PBEsol": 0.66, "rev-vdW-DF2": 0.61, "RPBE": 0.48}, {"member": "V", "note": "Its own record lists doubts.", "r²SCAN+rVV10": 0.2, "PBEsol": 0.17, "rev-vdW-DF2": 0.15, "RPBE": 0.16}], "agreement": {"margin": 0.04, "PBEsol against r²SCAN+rVV10": {"on_each_member's_sign": {"agree": 4, "disagree": 0, "too_close_to_tell": 2}, "on_each_pair's_order": {"agree": 12, "disagree": 0, "too_close_to_tell": 3}, "mean_difference": -0.0133, "mean_absolute_difference_as_percent_of_the_mean_size": 10.3, "mean_absolute_difference_in_changes_between_members_as_percent_of_their_mean_size": 11.5}, "rev-vdW-DF2 against r²SCAN+rVV10": {"on_each_member's_sign": {"agree": 4, "disagree": 0, "too_close_to_tell": 2}, "on_each_pair's_order": {"agree": 12, "disagree": 0, "too_close_to_tell": 3}, "mean_difference": -0.0383, "mean_absolute_difference_as_percent_of_the_mean_size": 15.4, "mean_absolute_difference_in_changes_between_members_as_percent_of_their_mean_size": 13.5}, "RPBE against r²SCAN+rVV10": {"on_each_member's_sign": {"agree": 4, "disagree": 0, "too_close_to_tell": 2}, "on_each_pair's_order": {"agree": 13, "disagree": 0, "too_close_to_tell": 2}, "mean_difference": -0.0933, "mean_absolute_difference_as_percent_of_the_mean_size": 28.0, "mean_absolute_difference_in_changes_between_members_as_percent_of_their_mean_size": 27.3}}}, {"quantity": "the first layer buried under the substrate's top one, over lying on it, in eV per atom", "methods_and_checks": ["Slab DFT in our DFT code, on pseudomorphic layers in the face's smallest cell, whose stacking r²SCAN+rVV10 chose and each method relaxed (VASP's values are single points). A negative first layer wets. This method missed our own mark against measurements. In r²SCAN+rVV10 the first layer's sign gave the observed growth in 29 of 35 pairs, and wrongly said 'wets' in 1 and 'does not wet' in 5, while guessing that metals alone are wetted gets 29. Most of the latter misses are cobalt's. Real growth needn't be in equilibrium, and no nitride or carbide was among those pairs. On twelve of their own faces, metals' layers, which should be zero, were within 0.04 eV of it (about 1% of their cohesive energies). The smallest cell can hold a layer that isn't stable. "], "members": [{"member": "Cu", "r²SCAN+rVV10": 0.42, "PBEsol": 0.47, "rev-vdW-DF2": 0.47, "RPBE": 0.45}, {"member": "Fe", "note": "Its own record lists doubts.", "r²SCAN+rVV10": -0.1, "PBEsol": -0.03, "rev-vdW-DF2": -0.04, "RPBE": -0.07}, {"member": "Ir", "r²SCAN+rVV10": 0.43, "PBEsol": 0.38, "rev-vdW-DF2": 0.35, "RPBE": 0.35}, {"member": "Ni", "note": "Its own record lists doubts.", "r²SCAN+rVV10": 0.21, "PBEsol": 0.16, "rev-vdW-DF2": 0.16, "RPBE": 0.16}, {"member": "Ru", "note": "Its own record lists doubts.", "r²SCAN+rVV10": 0.17, "PBEsol": 0.14, "rev-vdW-DF2": 0.11, "RPBE": 0.09}, {"member": "V", "note": "Its own record lists doubts.", "r²SCAN+rVV10": -0.17, "PBEsol": -0.33, "rev-vdW-DF2": -0.34, "RPBE": -0.3}], "agreement": {"margin": 0.04, "PBEsol against r²SCAN+rVV10": {"on_each_member's_sign": {"agree": 5, "disagree": 0, "too_close_to_tell": 1}, "on_each_pair's_order": {"agree": 13, "disagree": 0, "too_close_to_tell": 2}, "mean_difference": -0.0283, "mean_absolute_difference_as_percent_of_the_mean_size": 27.3, "mean_absolute_difference_in_changes_between_members_as_percent_of_their_mean_size": 32.0}, "rev-vdW-DF2 against r²SCAN+rVV10": {"on_each_member's_sign": {"agree": 5, "disagree": 0, "too_close_to_tell": 1}, "on_each_pair's_order": {"agree": 13, "disagree": 0, "too_close_to_tell": 2}, "mean_difference": -0.0417, "mean_absolute_difference_as_percent_of_the_mean_size": 31.3, "mean_absolute_difference_in_changes_between_members_as_percent_of_their_mean_size": 33.7}, "RPBE against r²SCAN+rVV10": {"on_each_member's_sign": {"agree": 6, "disagree": 0}, "on_each_pair's_order": {"agree": 13, "disagree": 0, "too_close_to_tell": 2}, "mean_difference": -0.0467, "mean_absolute_difference_as_percent_of_the_mean_size": 26.7, "mean_absolute_difference_in_changes_between_members_as_percent_of_their_mean_size": 25.2}}}]}